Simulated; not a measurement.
{"formula": "CaPtAg", "space_group": "Imma", "property": "plasma frequency and Fermi velocity", "method": {"name": "r²SCAN", "program": "The DFT code and BoltzTraP2 26.3.1", "known_error": "In our tests on 28 metals, its plasma frequencies missed the measured ones by 13% in the median and were mostly too high, most of all in the magnets Fe and FeSn, at 1.7 and 2.6 times the measured."}, "notes": ["BoltzTraP2 interpolated the bands from 280 irreducible k-points. The sums over the Fermi surface are at 300 K, without spin–orbit coupling. The plasma frequency is Drude's, unscreened. All electrons are taken to have one mean free path λ, which isn't calculated. Correlations that make electrons heavier are left out."], "structure": {"cell": {"a": 5.407, "b": 5.637, "c": 7.82}, "sites": [["Ca", "4e", 0, 0.25, 0.6296], ["Pt", "4a", 0, 0, 0], ["Ag", "4c", 0.25, 0.25, 0.25]], "relaxed_in": "r²SCAN", "starting_structure": "a guess, made by putting other elements into a known structure and scaling its cell"}, "values": {"plasma_frequency_eV": 4.34, "rms_fermi_velocity_1e5_m_per_s": 6.93, "resistivity_times_mean_free_path_1e-16_ohm_m2": 18.8, "lowest_plasma_frequency_eV": 4.18, "highest_plasma_frequency_eV": 4.43, "resistivity_times_mean_free_path_along_best_axis_1e-16_ohm_m2": 18.1, "resistivity_times_mean_free_path_along_worst_axis_1e-16_ohm_m2": 20.0}, "ground_state": {"method": "r²SCAN", "program": "dft", "energy_above_hull_meV_per_atom": 40, "magnetic_order": "none"}, "notes_on_the_results": {"notes": ["The plasma frequency is 4.43 eV along c, 4.42 along a and 4.18 along b, with a root mean square of 4.34. On their own k-mesh, these sums have 0.30 states per eV and atom at the Fermi level.", "The resistivity times λ is 18.1 × 10⁻¹⁶ Ω m² along c, 18.3 along a and 20.0 along b, with a harmonic mean of 18.8."]}, "run_times": {"this_property": ["r²SCAN single point with band energies (6 atoms, 384 k-points, bands at 102 k-points): 20 s on 4 vCPUs (AMD EPYC).", "r²SCAN single point with band energies, 2 runs (6 atoms, 384 k-points): 10 s (bands at 280 k-points) and 16 s (bands at 320 k-points) on 16 vCPUs (AMD EPYC).", "BoltzTraP2, band interpolation and Boltzmann transport, 2 runs (6 atoms, 6 bands): 10 s (102 irreducible k-points) and 10 s (280 irreducible k-points) on 4 vCPUs (AMD EPYC).", "Together these used 9.6 vCPU-minutes."]}}